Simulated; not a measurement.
{"formula": "Ag3BiCd2O6", "space_group": "C2/m", "property": "quasiparticle band gap", "method": {"name": "G₀W₀ from HSE06 with the DFT code's correction for the incomplete basis, without phonons or spin–orbit coupling", "program": "The DFT code, with the basis correction from", "known_error": "In our tests on 27 compounds of Ag, G₀W₀ from HSE06 with the basis correction and the self-energy's diagonal alone missed 14 measured band gaps by 0.3 eV on average (by 11% in the median) and by 0.8 at worst, and was too wide in 13 and too narrow in 1. It lay from 0.01 eV above to 1.25 eV above the 13 measured optical gaps, which excitons can lower, and differed from them by 20% in the median. Spin–orbit coupling was included in 1 of those tests. In our tests on nine simple compounds of Tl, Pb or Bi, with an extrapolated basis, G₀W₀ from r²SCAN was 0.7 eV too wide on average without spin–orbit coupling, and a start from HSE06 adds about 0.25 eV."}, "notes": ["Spin–orbit coupling on Bi can narrow the gap by tenths of an eV or more where its p or d states form a band edge, above all a degenerate one.", "Coordinates of k are in the reciprocal axes of the conventional cell.", "The remaining notes are on the crystal's structure and ground state.", "r²SCAN puts Cu's and Ag's filled d levels too high, so such a compound's gap is typically 0.8 to 1.5 eV too narrow, and can close."], "caution": "Some of these results are doubtful; see the notes after them.", "structure": {"cell": {"a": 5.834, "b": 10.142, "c": 6.689, "beta": 107.87}, "sites": [["Ag", "2a", 0, 0, 0], ["Ag", "4g", 0, 0.3494, 0], ["Bi", "2d", 0, 0.5, 0.5], ["Cd", "4h", 0, 0.1669, 0.5], ["O", "4i", 0.1289, 0, 0.3252], ["O", "8j", 0.0926, 0.3454, 0.325]], "relaxed_in": "r²SCAN", "starting_structure": "a guess, made by putting other elements into another crystal's structure, and relaxing or resizing it with learned potentials"}, "values": {"band_gap_eV": 1.56, "gap_type": "indirect, but nearly direct", "valence_top_at": "zone-boundary point k = (0, 0, 0.5)", "conduction_bottom_at": "Γ", "least_direct_gap_eV": 1.61, "least_direct_gap_at": "Γ", "numerical_error_eV": 0.25, "quasiparticle_weight_at_valence_top": 0.77, "quasiparticle_weight_at_conduction_bottom": 0.81, "gap_between_the_same_states_in_HSE06_eV": 0.76, "gap_between_the_same_states_with_bare_exchange_eV": 7.3, "band_gap_with_spin_orbit_eV": null}, "ground_state": {"method": "r²SCAN", "program": "dft", "energy_above_hull_meV_per_atom": 0, "band_gap_eV": 0.0, "band_gap_with_spin_orbit_eV": 0.0, "magnetic_order": "none"}, "notes_on_the_results": {"notes": ["Other k-points, in another valley or along a flat band, lie so near an edge in energy that whether the gap is direct is too close to tell. Taken at face value, the valence band is about as high at a point near k = (0.17, 0.16, −0.41) as at the zone-boundary point k = (0, 0, 0.5).", "On 64 k-points, with the screening and the empty bands cut off at 100 eV, G₀W₀'s gap is an unconverged 1.22 eV between the final edge states. Extrapolating the mesh, from 27 and 64 points, changes that by −0.01 eV. The DFT code's own correction for the incomplete basis, taken from two further runs on that finer mesh, one without it and one with it and with the program's own choice of bands and screening cutoff, changes it by +0.35 eV. The numerical error is about ±0.25 eV, mostly from the basis. The basis's share of that error isn't measured for this crystal, but is taken as 40% of the correction, and at least 0.25 eV.", "The compact d levels of Ag and Cd converge very slowly with the basis in GW, so where they form a band edge, the gap rests on the DFT code's correction for that basis, and may be off by a few tenths of an eV. Its accuracy isn't established for Cd, where the error may be larger.", "The gap with spin–orbit coupling isn't given. The coupling's effect is taken from r²SCAN's band edges, and without a hybrid the crystal has hardly any gap.", "As is usual, this G₀W₀ takes only the self-energy's diagonal, and linearises the quasiparticle equation. The weights Z are from the runs without the basis correction.", "The DFT code gives the quasiparticle levels and their correction for the basis, and our own scripts extrapolate them in k-points and interpolate them onto a denser mesh of k-points."]}, "run_times": {"this_property": ["G₀W₀@HSE06 quasiparticle energies with their ground state (12 atoms, 3×3×3 k-mesh, 502 bands, 100 eV screening cutoff): 31 s on 16 vCPUs (AMD EPYC).", "G₀W₀@HSE06 quasiparticle energies with their ground state (12 atoms, 4×4×4 k-mesh, 502 bands, 100 eV screening cutoff): 57 s on 60 vCPUs (Intel Xeon).", "r²SCAN single point with band energies (12 atoms, 240 k-points, bands at 27 k-points): 10 s on 16 vCPUs (AMD EPYC).", "G₀W₀@HSE06 quasiparticle energies without the basis correction, with their ground state (12 atoms, 4×4×4 k-mesh, 502 bands, 100 eV screening cutoff): 3.7 min on 4 vCPUs (Intel Xeon).", "G₀W₀@HSE06 quasiparticle energies with the basis correction, with their ground state (12 atoms, 4×4×4 k-mesh, 337 bands, 100 eV screening cutoff): 2.9 min on 4 vCPUs (Intel Xeon).", "Together these used 94 vCPU-minutes."]}}